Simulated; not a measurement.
{"property": "segregation of a dopant, solute or vacancy to a planar fault", "host": "SiC", "host_structure": "zinc-blende", "fault": "extrinsic stacking fault on (1 1 1)", "guest": "interstitial Cu, at a charge of +1", "series": ["Interstitials at the extrinsic stacking fault on (1 1 1) in zinc-blende SiC"], "definition": "A segregation energy is that of the cell with the guest at a site, less that with it at the reference, 10.4 Å from the fault's middle. A negative one means that the fault binds the guest. The cell has a uniform background of opposite charge, and no free carriers. The record is for this charge alone, which needn't be the stable one. The fault is polar: in r²SCAN an electron's potential energy steps by +0.253 eV across it, as the height rises towards the cation face. So a positive guest lies 0.253 eV higher anywhere below the fault, until free carriers screen the step. Its energies are shifted to count from the crystal on the other side, with the repeated cell's own field taken out. Every method takes r²SCAN's step, so they agree more than they otherwise would.", "method": "r²SCAN, with plane waves and PAW, in a fixed periodic cell of 240 sites, in which the faults lie 25 Å apart and the guest 10.7 Å from its images. The learned potential PET-MAD, which knows no charge, relaxed 37 starts, in the empty spheres and bonds near the fault and far from it. r²SCAN relaxed every atom from 19 starts, among them the potential's lowest forms, shaken and without symmetry. The plane waves faded out smoothly about a cutoff of 450 eV, with Gaussian smearing of 0.01 eV, and energies are taken to zero width. The k-mesh was 2×2×1, shifted off Γ. The DFT code's search for lower electronic states ran on each final structure, and included magnetic ones. HSE06 and PBEsol repeated the main sites as single points on r²SCAN's structures, at 390 and 390 eV. The structures were scaled by 1.000 for PBEsol, which brings the pure host to that functional's own volume. There is no spin–orbit coupling, and no vibration or temperature. Neighbours are listed out to 2.30 Å, or to 1.22 times the nearest one's distance if that is more.", "known_errors": "No segregation energy has been checked against a measurement. Wider or longer cells moved ten guests' energies by 0.003 eV (3%) on average, and at most by 0.019. A search with about three times the starts, and harder shakes, changed one of 32 cases drawn at random by over 0.01 eV: an interstitial H, by 0.08. None of those guests had a lone pair.", "segregation_energy_on_the_lowest_site_found_near_the_fault's_middle_eV": {"r2SCAN": 0.143, "HSE06": 0.141, "PBEsol": 0.149}, "agreement": "The methods agree on the sign. They span 0.008, or 6% of their mean size.", "sites": [{"height_ang": -0.28, "segregation_energy_eV": {"r2SCAN": 1.763}, "r2SCAN": {"neighbours_ang": "1 Si at 2.068, 3 Si at 2.091, 3 C at 2.193, 3 C at 2.238", "bader_charge_e": 0.16, "gap_on_a_mesh_that_misses_the_band_edges_eV": 2.26}}, {"height_ang": 0.32, "segregation_energy_eV": {"r2SCAN": 0.143, "HSE06": 0.141, "PBEsol": 0.149}, "r2SCAN": {"neighbours_ang": "3 C at 1.964, 1 C at 1.975, 3 Si at 2.298, 3 Si at 2.306", "bader_charge_e": 0.32, "gap_on_a_mesh_that_misses_the_band_edges_eV": 2.29}}, {"height_ang": -2.16, "segregation_energy_eV": {"r2SCAN": 0.535}, "r2SCAN": {"neighbours_ang": "3 C at 1.952, 3 Si at 2.283, 3 Si at 2.309", "bader_charge_e": 0.34, "gap_on_a_mesh_that_misses_the_band_edges_eV": 2.15}}, {"height_ang": 2.87, "segregation_energy_eV": {"r2SCAN": 0.4}, "r2SCAN": {"neighbours_ang": "3 C at 1.953, 3 Si at 2.285, 3 Si at 2.308", "bader_charge_e": 0.34, "gap_on_a_mesh_that_misses_the_band_edges_eV": 2.29}}, {"height_ang": -4.74, "segregation_energy_eV": {"r2SCAN": 0.247}, "r2SCAN": {"neighbours_ang": "4 C at 1.968, 3 Si at 2.297, 3 Si at 2.309", "bader_charge_e": 0.32, "gap_on_a_mesh_that_misses_the_band_edges_eV": 2.11}}, {"height_ang": 4.76, "segregation_energy_eV": {"r2SCAN": 1.66}, "r2SCAN": {"neighbours_ang": "1 Si at 2.066, 3 Si at 2.090, 3 C at 2.195, 3 C at 2.238", "bader_charge_e": 0.16, "gap_on_a_mesh_that_misses_the_band_edges_eV": 2.22}}, {"height_ang": -9.76, "segregation_energy_eV": {"r2SCAN": 0.254}, "r2SCAN": {"neighbours_ang": "4 C at 1.968, 3 Si at 2.300, 3 Si at 2.304", "bader_charge_e": 0.33, "gap_on_a_mesh_that_misses_the_band_edges_eV": 2.02}}, {"height_ang": -10.37, "segregation_energy_eV": {"r2SCAN": 1.874}, "r2SCAN": {"neighbours_ang": "1 Si at 2.077, 3 Si at 2.087, 3 C at 2.206, 3 C at 2.227", "bader_charge_e": 0.16, "gap_on_a_mesh_that_misses_the_band_edges_eV": 1.93}}, {"height_ang": 10.38, "role": "the reference", "stands_at_eV": 0.0, "r2SCAN": {"neighbours_ang": "4 C at 1.968, 6 Si at 2.302", "bader_charge_e": 0.32, "gap_on_a_mesh_that_misses_the_band_edges_eV": 2.09}}, {"height_ang": -12.28, "segregation_energy_eV": {"r2SCAN": 0.253}, "r2SCAN": {"neighbours_ang": "4 C at 1.968, 6 Si at 2.302", "bader_charge_e": 0.32, "gap_on_a_mesh_that_misses_the_band_edges_eV": 2.04}}], "clean_fault_r2SCAN": {"energy_mJ_per_m2": -1.5, "expansion_along_the_normal_ang": 0.015, "volume_for_each_site_ang3": 10.34}, "perfect_crystal_r2SCAN": {"space_group": "F-43m (216)", "unstrained_cell_to_which_the_indices_refer": {"a_ang": 4.356, "b_ang": 4.356, "c_ang": 4.356, "alpha": 90.0, "beta": 90.0, "gamma": 90.0}, "bulk_modulus_at_fixed_shape_and_sites_GPa": 227, "unstrained_gap_eV": 1.72}, "structures_r2SCAN": {"about": "The atoms are those nearest the guest, in Å from it, with z along the fault's normal.", "cell_ang": [[9.241, -5.336, 0.0], [0.0, 10.671, 0.0], [0.0, 0.0, 25.167]], "at_a_height_of_0.32_ang": ["Cu 0.000 0.000 0.000", "C -1.607 0.928 0.644", "C 1.607 0.928 0.644", "C 0.000 -1.855 0.644", "C 0.000 0.000 -1.975", "Si 0.000 1.876 1.327", "Si -1.625 -0.938 1.327", "Si 1.625 -0.938 1.327", "Si -1.622 0.937 -1.345", "Si 1.622 0.937 -1.345", "Si 0.000 -1.873 -1.345"], "at_the_reference": ["Cu 0.000 0.000 0.000", "C 0.000 0.000 -1.968", "C -1.604 -0.927 0.663", "C 0.000 1.853 0.663", "C 1.604 -0.927 0.663", "Si -1.625 -0.939 -1.329", "Si 0.000 1.876 -1.330", "Si 1.625 -0.939 -1.330", "Si -1.624 0.937 1.338", "Si 0.000 -1.875 1.338", "Si 1.624 0.937 1.338"]}, "run_times": ["r²SCAN relaxation of the perfect crystal, in the DFT code (2 atoms): 8 s on 8 vCPUs (AMD EPYC).", "r²SCAN relaxation of a fault, with single points of it and of the perfect crystal, in the DFT code, 2 runs (20 to 38 atoms): 52 to 78 s each on 16 vCPUs (AMD EPYC, Intel Xeon 6975P-C).", "a search of a guest's sites and forms on the learned potential PET-MAD (240 atoms): 524 s on 16 vCPUs (AMD EPYC).", "r²SCAN runs of the wide cell without a guest, in the DFT code, 2 runs (240 atoms): 24 to 117 s each on 16 vCPUs (AMD EPYC 9755, Intel Xeon).", "r²SCAN relaxation and single point of a guest at one site, in the DFT code, 19 runs (241 atoms): 163 to 851 s each on 16 vCPUs (AMD EPYC, Intel Xeon).", "HSE06 single points on r²SCAN's structures, in the DFT code (241 atoms): 27 s on one H100.", "PBEsol search for the perfect crystal's volume, in the DFT code (2 atoms): 3 s on 8 vCPUs (AMD EPYC).", "PBEsol single points on r²SCAN's structures, in the DFT code, 2 runs (241 atoms): 78 to 114 s each on 16 vCPUs (Intel Xeon, Intel Xeon 6975P-C)."]}